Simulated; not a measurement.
{"material": "I4₁md NbAs(101) on F-43m SiC(110)", "family": "metals on semiconductors and insulators", "design": {"substrate": "SiC", "film": "NbAs", "fit": 1}, "method": "One abrupt interface between two stoichiometric slabs in vacuum, at 0 K, with the film strained to the substrate. Each crystal was relaxed beforehand in r²SCAN+rVV10 in VASP. The learned potential PET-MAD ranked its faces and endings, and with D3 chose the arrangement, and but for a ferromagnet set the film's thinning and inner displacements and each slab's far face, which DFT holds as they are. r²SCAN+rVV10 in our DFT code (PAW, 480 eV, dipole correction) relaxed up to 6 Å on each side of the interface, and the same atoms of each slab alone, for up to three pairs of endings. The values are those of the pair with the highest work of separation less what its two cuts cost in the potential. Band edges are those of the unstrained bulk crystals in HSE06, plus any spin–orbit shift from r²SCAN in VASP, lined up by the atoms' potentials in each slab's middle, and followed to the interface along any field there.", "check_against_measurements": {"summary": "The barriers were compared with published measurements on 249 pairs, whatever face was measured and with a pair's two barriers related by its measured gap, and were 0.45 eV off for electrons and 0.53 for holes (root mean square), with the largest misses on wide gaps. Their differences between two substrates under one metal beat predicting none, though for electrons only narrowly without the gaps of over 5 eV, but those between two metals on one substrate didn't: they were 0.44 eV off against 0.38, though 70% of those measured at 0.2 eV or more had the right sign. The works were compared with those of 62 pairs, mostly from liquid drops on ceramics or glass and then raised by 28% (the median by which the solid metals' calculated surface energies exceed their liquids' measured surface tensions), and were 0.76 J/m² too high on average, most of all on nitrides, SiC and diamond, and their differences were worse than predicting none (1.04 against 0.54 J/m²). The dipole is unchecked. Where two metals' barriers were calculated to differ by 0.65 eV or more, the measured difference was typically a third of that, so a ranking of metals is the calculation's, and may not hold in real contacts. The 25 electron barriers that were calculated at 0.6 eV or less, with 1.5 eV or more for holes, were 0.5 eV too low on average. About a fifth of the library was added after this comparison: most of its magnets, ordered alloys and semimetals, every crystal of over 24 atoms, and those with Pr, Nd or a noble gas. Eleven electron barriers with those metals, seven of them Cr's, were then 0.77 eV off, or 0.43 without Cr on BN, which was 2.2 eV too low. Three more were stopped unfinished.", "properties": {"electron barrier": {"bar": "missed, with an error in a change of substrate of 0.63 eV, against a bar of 0.40 and 1.31 for predicting no change", "least_change_taken_as_resolved": "0.65 eV"}, "hole barrier": {"bar": "missed, with an error in a change of substrate of 0.80 eV, against a bar of 0.40 and 1.71 for predicting no change", "least_change_taken_as_resolved": "0.8 eV"}}, "failed": {"a barrier's change between two metals on one substrate": "an error of 0.44 eV, against a bar of 0.40 and 0.38 for predicting no change", "work of separation": "an error in a change of 1.04 J/m², against a bar of 0.45 and 0.54 for predicting no change"}}, "known_limit": "Against measurements of liquid metals on crystals with a gap, this method's works of separation did worse than predicting no change. They are those of ideal, clean faces, and can be many times the measured ones, above all on diamond, SiC and nitrides. Where a line on other endings gives only their values, their warnings weren't printed. Such an ending may have a field, charge in its bands, next to no gap or rearranged atoms, as about half of those in a test of junctions did. Our DFT code often warns that a k-mesh, which is shifted off Γ, lacks the crystal's symmetry. For 107 bulk crystals with that warning, the HSE06 gaps were within 0.1 eV of VASP's. Its effect on the slabs is untested.", "warnings": ["Nothing tests whether the two crystals would react, or whether this interface could be grown. Other faces, endings or oxygen contents can give very different values."], "caution": "Some of these results are doubtful; see the notes after them.", "substrate": {"formula": "SiC", "space_group": "F-43m", "lattice_lengths_A": [4.35, 4.35, 4.35], "face": "(110)", "cells_in_the_ending": 1, "outer_planes_before_relaxing": "SiC, SiC at 1.5 Å", "hse06_gap_eV": 2.22, "spin_orbit_coupling_included": false, "bare_ionisation_energy_eV": 6.72, "bare_electron_affinity_eV": 4.49}, "film": {"formula": "NbAs", "space_group": "I4_1md", "lattice_lengths_A": [3.454, 3.454, 11.718], "face": "(101)", "cells_in_the_ending": 1, "outer_planes_before_relaxing": "As, Nb at 0.6 Å, Nb at 1.4 Å, As at 2.5 Å", "bare_work_function_eV": 4.48}, "fit": "5 cells of NbAs(101) on 8 of SiC(110), with [15-1] along [1-1-2], in 107.1 Å² and 272 atoms; the film is strained by +0.8% and +0.7% in the plane and −0.5% along its normal", "values": {"electron_barrier_eV": 0.53, "hole_barrier_eV": 1.69, "work_of_separation_J_per_m2": 2.67, "shortest_distance_across_A": 1.98, "interface_dipole_eV": -0.54}, "standard_errors": {}, "definitions": {"electron_barrier_eV": "The substrate's conduction edge less the Fermi level.", "hole_barrier_eV": "The Fermi level less the substrate's valence edge.", "work_of_separation_J_per_m2": "The energy to part the interface into two relaxed slabs, with the film still strained.", "shortest_distance_across_A": "The shortest distance between an atom of the substrate and one of the film.", "interface_dipole_eV": "How far joining raises the film's levels against the substrate's, from where a common vacuum level puts them."}, "search": ["the learned potential PET-MAD, with D3's dispersion, relaxed 32 placings of 2 pairs of endings, and has a work of separation of 2.75 J/m² for this one", "SiC ends, before relaxing and in one cell of its face, in SiC, SiC at 1.5 Å", "NbAs ends, before relaxing and in one cell of its face, in As, Nb at 0.6 Å, Nb at 1.4 Å, As at 2.5 Å"], "other_endings": ["in the same DFT with NbAs ending in As, As at 0.8 Å, Nb at 1.4 Å, Nb at 2.2 Å, which ranks 1.01 J/m² behind: electron barrier 0.41 eV, hole barrier 1.81 eV, dipole +0.44 eV and work of separation 1.85 J/m²"], "bonding": "shortest distance across 1.98 Å (As–C, the film's atom first); contacts within 1.17 times their covalent radii and 0.7 Å of both atoms' shortest: As–C 1.9 per nm² at 1.98–2.03 Å, Nb–C 5.6 per nm² at 2.13–2.72 Å, As–Si 3.7 per nm² at 2.26–2.54 Å, Nb–Si 8.4 per nm² at 2.52–3.05 Å", "structure": {"cell_A": [[6.152, 8.701, 0.0], [-6.152, 8.701, 0.0], [0.0, 0.0, 44.8]], "symbols": "Si C Si C Si C Si C Si C Si C Si C Si C Si C Si C Si C Si C Si C Si C Si C Si C Si C Si C Si C Si C Si C Si C Si C Si C Si C Si C Si C Si C Si C Si C Si C Si C Si C Si C Si C Si C Si C Si C Si C Si C Si C Si C Si C Si C Si C Si C Si C Si C Si C Si C Si C Si C Si C Si C Si C Si C Si C Si C Si C Si C Si C Si C Si C Si C Si C Si C Si C Si C Si C Si C Si C Si C Si C Si C Si C Si C Si C Si C Si C Si C Si C Si C Si C Si C Si C Si C Si C Si C Si C Si C Si C Si C Si C Si C Si C Si C As Nb Nb As As Nb Nb As As Nb Nb As As Nb Nb As As Nb Nb As As Nb Nb As As Nb Nb As As Nb Nb As As Nb Nb As As Nb Nb As As Nb Nb As As Nb Nb As As Nb Nb As As Nb Nb As As Nb Nb As As Nb Nb As As Nb Nb As As Nb Nb As As Nb Nb As As Nb Nb As", "substrate_atoms": 192, "positions_from_the_learned_potential_A": [[-1.54, 6.3, 7.25], [-3.08, 5.48, 7.01], [-3.08, 4.35, 8.48], [-1.54, 7.64, 8.52], [-1.54, 6.52, 10.09], [-3.08, 5.43, 10.06], [-3.08, 4.35, 11.6], [-1.54, 7.62, 11.61], [-1.54, 6.53, 13.14], [-3.08, 5.44, 13.14], [-3.08, 4.35, 14.68], [-1.54, 7.61, 14.68], [-1.54, 6.53, 16.22], [-3.08, 5.44, 16.22], [3.08, 13.05, 17.76], [-1.54, 7.61, 17.76], [-1.55, 6.53, 19.3], [-3.08, 5.43, 19.3], [3.07, 13.04, 20.84], [-1.56, 7.61, 20.84], [-1.6, 6.52, 22.41], [-3.09, 5.39, 22.42], [3.03, 12.95, 24.0], [-1.61, 7.62, 23.9], [-1.54, 10.65, 7.25], [-3.08, 9.83, 7.01], [-3.08, 8.7, 8.48], [-1.54, 11.99, 8.52], [-1.54, 10.87, 10.09], [-3.08, 9.79, 10.06], [-3.08, 8.7, 11.6], [-1.54, 11.97, 11.61], [-1.54, 10.88, 13.14], [-3.08, 9.79, 13.14], [-3.08, 8.7, 14.68], [-1.54, 11.96, 14.68], [-1.54, 10.88, 16.22], [-3.08, 9.79, 16.22], [-3.08, 8.7, 17.76], [-1.54, 11.96, 17.76], [-1.54, 10.88, 19.3], [-3.08, 9.79, 19.3], [-3.09, 8.7, 20.85], [-1.54, 11.96, 20.85], [-1.56, 10.86, 22.41], [-3.11, 9.81, 22.39], [-3.1, 8.69, 23.93], [-1.58, 11.9, 23.94], [-4.62, 10.65, 7.25], [-0.0, 1.13, 7.01], [-0.0, 0.0, 8.48], [1.54, 3.29, 8.52], [-4.62, 10.87, 10.09], [-0.0, 1.08, 10.06], [-0.0, 0.0, 11.6], [1.54, 3.27, 11.61], [-4.61, 10.88, 13.14], [-0.0, 1.09, 13.14], [-6.15, 8.7, 14.68], [1.54, 3.26, 14.68], [1.54, 2.18, 16.22], [0.0, 1.09, 16.22], [-0.0, 17.4, 17.76], [1.54, 3.26, 17.76], [1.54, 2.19, 19.3], [0.01, 1.1, 19.27], [-6.14, 8.7, 20.79], [1.54, 3.3, 20.83], [1.56, 2.24, 22.39], [0.03, 1.16, 22.26], [-6.08, 8.72, 23.66], [1.53, 3.38, 23.89], [1.53, 6.3, 7.25], [-0.0, 5.48, 7.01], [-0.0, 4.35, 8.48], [1.54, 7.64, 8.52], [1.54, 6.52, 10.09], [-0.0, 5.43, 10.06], [-0.0, 4.35, 11.6], [1.54, 7.62, 11.61], [1.54, 6.53, 13.14], [-0.0, 5.44, 13.14], [0.0, 4.35, 14.68], [1.54, 7.61, 14.68], [1.54, 6.53, 16.22], [0.0, 5.44, 16.22], [0.0, 4.35, 17.76], [1.54, 7.61, 17.76], [1.54, 6.53, 19.29], [-0.0, 5.45, 19.27], [-0.0, 4.37, 20.79], [1.54, 7.62, 20.81], [1.56, 6.55, 22.37], [-0.01, 5.52, 22.28], [-0.03, 4.39, 23.7], [1.54, 7.64, 23.86], [1.53, 10.65, 7.25], [-0.0, 9.83, 7.01], [-0.0, 8.7, 8.48], [1.54, 11.99, 8.52], [1.54, 10.87, 10.09], [-0.0, 9.79, 10.06], [-0.0, 8.7, 11.6], [1.54, 11.97, 11.61], [1.54, 10.88, 13.14], [-0.0, 9.79, 13.14], [0.0, 8.7, 14.68], [1.54, 11.96, 14.68], [1.54, 10.88, 16.22], [-0.0, 9.79, 16.22], [-0.0, 8.7, 17.76], [1.54, 11.96, 17.76], [1.54, 10.87, 19.28], [-0.0, 9.79, 19.28], [-0.01, 8.68, 20.79], [1.54, 11.95, 20.82], [1.55, 10.82, 22.34], [-0.02, 9.79, 22.3], [-0.06, 8.59, 23.69], [1.53, 11.84, 23.85], [1.53, 15.0, 7.25], [-0.0, 14.18, 7.01], [-0.0, 13.05, 8.48], [-4.62, 7.64, 8.52], [1.54, 15.22, 10.09], [-0.0, 14.14, 10.06], [-0.0, 13.05, 11.6], [-4.62, 7.62, 11.61], [1.54, 15.23, 13.14], [-0.0, 14.14, 13.14], [-0.0, 13.05, 14.68], [-4.61, 7.61, 14.68], [1.54, 15.23, 16.22], [-0.0, 14.14, 16.22], [-0.0, 13.05, 17.76], [-4.61, 7.61, 17.76], [-4.61, 6.52, 19.3], [0.0, 14.14, 19.29], [0.0, 13.04, 20.81], [-4.61, 7.59, 20.85], [1.55, 15.2, 22.42], [0.01, 14.12, 22.37], [-0.0, 12.86, 23.74], [-4.61, 7.59, 23.94], [-1.54, 15.0, 7.25], [3.07, 5.48, 7.01], [3.08, 4.35, 8.48], [4.61, 7.64, 8.52], [-1.54, 15.22, 10.09], [3.07, 5.43, 10.06], [3.08, 4.35, 11.6], [4.61, 7.62, 11.61], [-1.54, 15.23, 13.14], [3.08, 5.44, 13.14], [-3.08, 13.05, 14.68], [4.61, 7.61, 14.68], [4.61, 6.53, 16.22], [3.08, 5.44, 16.22], [-3.08, 13.05, 17.76], [4.61, 7.61, 17.76], [-1.53, 15.23, 19.29], [3.08, 5.44, 19.3], [-3.06, 13.07, 20.85], [4.63, 7.61, 20.83], [-1.52, 15.22, 22.37], [3.09, 5.47, 22.41], [-3.01, 13.06, 23.99], [4.68, 7.71, 23.79], [4.61, 10.65, 7.25], [3.07, 9.83, 7.01], [3.08, 8.7, 8.48], [-1.54, 3.29, 8.52], [4.61, 10.87, 10.09], [3.07, 9.79, 10.06], [3.08, 8.7, 11.6], [-1.54, 3.27, 11.61], [4.61, 10.88, 13.14], [3.08, 9.79, 13.14], [3.08, 8.7, 14.68], [-1.54, 3.26, 14.68], [4.61, 10.88, 16.22], [3.08, 9.79, 16.22], [3.08, 8.7, 17.76], [-1.54, 3.26, 17.76], [-1.54, 2.18, 19.29], [3.08, 9.78, 19.3], [3.09, 8.69, 20.83], [-1.54, 3.27, 20.82], [4.61, 10.86, 22.33], [3.09, 9.78, 22.38], [3.1, 8.72, 23.99], [-1.48, 3.25, 23.85], [-1.16, 5.87, 37.79], [0.99, 5.86, 36.52], [-1.65, 4.13, 35.85], [2.55, 4.12, 35.33], [-0.29, 5.86, 34.39], [2.13, 5.86, 33.35], [-0.72, 4.12, 32.51], [-2.62, 12.82, 31.97], [0.71, 5.87, 31.13], [3.1, 5.86, 30.07], [0.24, 4.1, 29.23], [-1.64, 5.9, 28.65], [1.58, 5.86, 27.95], [-2.12, 4.17, 26.77], [1.41, 4.0, 25.98], [-0.41, 5.76, 25.62], [-1.16, 9.35, 37.79], [0.99, 9.34, 36.52], [-1.65, 7.61, 35.85], [2.55, 7.6, 35.33], [-0.29, 9.34, 34.39], [2.13, 9.34, 33.35], [-0.72, 7.61, 32.51], [3.54, 7.6, 31.97], [0.71, 9.35, 31.13], [3.12, 9.35, 30.08], [0.21, 7.63, 29.23], [-1.67, 9.38, 28.57], [1.65, 9.39, 27.96], [-1.97, 7.64, 26.51], [1.44, 7.62, 26.01], [-0.32, 9.54, 25.73], [-1.16, 12.83, 37.79], [0.99, 12.82, 36.52], [-1.65, 11.09, 35.85], [2.55, 11.08, 35.33], [-0.29, 12.82, 34.39], [2.13, 12.82, 33.35], [-0.72, 11.09, 32.51], [3.54, 11.08, 31.97], [0.71, 12.83, 31.13], [3.14, 12.84, 30.07], [0.24, 11.11, 29.23], [-1.68, 12.79, 28.75], [1.75, 12.88, 27.93], [-2.0, 11.24, 26.58], [1.59, 11.23, 25.96], [-0.29, 13.14, 26.04], [4.99, 7.61, 37.79], [-5.16, 7.6, 36.52], [-1.65, 14.57, 35.85], [-3.6, 5.86, 35.33], [-0.29, 16.3, 34.39], [-4.03, 7.6, 33.35], [-0.72, 14.57, 32.51], [-2.62, 5.86, 31.97], [0.71, 16.31, 31.13], [-3.05, 7.63, 30.03], [0.26, 14.58, 29.21], [4.49, 7.59, 28.7], [-4.38, 7.59, 27.81], [3.85, 5.75, 26.87], [1.58, 14.84, 25.72], [-0.85, 16.13, 25.66], [-1.16, 2.39, 37.79], [0.99, 2.38, 36.52], [4.51, 9.35, 35.85], [-3.6, 9.34, 35.33], [-0.29, 2.38, 34.39], [-4.03, 11.08, 33.35], [5.43, 9.35, 32.51], [-2.62, 9.34, 31.97], [0.71, 2.39, 31.13], [-3.07, 11.05, 30.06], [0.28, 0.62, 29.19], [-1.64, 2.37, 28.68], [-4.4, 11.01, 27.82], [3.91, 9.33, 26.79], [-4.91, 9.18, 25.83], [-0.77, 2.3, 25.51]], "relaxed_positions_A": [[-1.54, 6.3, 7.25], [-3.08, 5.48, 7.01], [-3.08, 4.35, 8.48], [-1.54, 7.64, 8.52], [-1.54, 6.52, 10.09], [-3.08, 5.43, 10.06], [-3.08, 4.35, 11.6], [-1.54, 7.62, 11.61], [-1.54, 6.53, 13.14], [-3.08, 5.44, 13.14], [-3.08, 4.35, 14.68], [-1.54, 7.61, 14.68], [-1.54, 6.53, 16.22], [-3.08, 5.44, 16.22], [3.08, 13.05, 17.76], [-1.54, 7.61, 17.76], [-1.55, 6.53, 19.3], [-3.08, 5.43, 19.31], [3.07, 13.04, 20.85], [-1.56, 7.61, 20.85], [-1.59, 6.52, 22.41], [-3.09, 5.39, 22.42], [3.02, 12.98, 24.03], [-1.6, 7.61, 23.9], [-1.54, 10.65, 7.25], [-3.08, 9.83, 7.01], [-3.08, 8.7, 8.48], [-1.54, 11.99, 8.52], [-1.54, 10.87, 10.09], [-3.08, 9.79, 10.06], [-3.08, 8.7, 11.6], [-1.54, 11.97, 11.61], [-1.54, 10.88, 13.14], [-3.08, 9.79, 13.14], [-3.08, 8.7, 14.68], [-1.54, 11.96, 14.68], [-1.54, 10.88, 16.22], [-3.08, 9.79, 16.22], [-3.08, 8.7, 17.76], [-1.54, 11.96, 17.76], [-1.54, 10.88, 19.31], [-3.08, 9.79, 19.31], [-3.09, 8.71, 20.86], [-1.54, 11.96, 20.86], [-1.56, 10.87, 22.42], [-3.1, 9.8, 22.42], [-3.09, 8.66, 23.96], [-1.57, 11.93, 23.95], [-4.62, 10.65, 7.25], [-0.0, 1.13, 7.01], [-0.0, 0.0, 8.48], [1.54, 3.29, 8.52], [-4.62, 10.87, 10.09], [-0.0, 1.08, 10.06], [-0.0, 0.0, 11.6], [1.54, 3.27, 11.61], [-4.61, 10.88, 13.14], [0.0, 1.09, 13.14], [-6.15, 8.7, 14.68], [1.54, 3.26, 14.68], [1.54, 2.18, 16.22], [0.0, 1.09, 16.22], [0.0, 17.4, 17.76], [1.54, 3.26, 17.76], [1.55, 2.19, 19.3], [0.01, 1.1, 19.28], [-6.13, 8.7, 20.8], [1.55, 3.29, 20.84], [1.57, 2.24, 22.41], [0.04, 1.16, 22.28], [-6.1, 8.7, 23.67], [1.55, 3.39, 23.9], [1.53, 6.3, 7.25], [-0.0, 5.48, 7.01], [-0.0, 4.35, 8.48], [1.54, 7.64, 8.52], [1.54, 6.52, 10.09], [-0.0, 5.43, 10.06], [-0.0, 4.35, 11.6], [1.54, 7.62, 11.61], [1.54, 6.53, 13.14], [0.0, 5.44, 13.14], [0.0, 4.35, 14.68], [1.54, 7.61, 14.68], [1.54, 6.53, 16.22], [0.0, 5.44, 16.22], [0.0, 4.35, 17.76], [1.54, 7.61, 17.76], [1.55, 6.53, 19.29], [-0.0, 5.45, 19.28], [0.0, 4.36, 20.8], [1.54, 7.61, 20.83], [1.57, 6.54, 22.38], [-0.0, 5.5, 22.3], [-0.04, 4.38, 23.72], [1.54, 7.64, 23.87], [1.53, 10.65, 7.25], [-0.0, 9.83, 7.01], [-0.0, 8.7, 8.48], [1.54, 11.99, 8.52], [1.54, 10.87, 10.09], [-0.0, 9.79, 10.06], [-0.0, 8.7, 11.6], [1.54, 11.97, 11.61], [1.54, 10.88, 13.14], [0.0, 9.79, 13.14], [0.0, 8.7, 14.68], [1.54, 11.96, 14.68], [1.54, 10.88, 16.22], [0.0, 9.79, 16.22], [0.0, 8.7, 17.76], [1.54, 11.96, 17.76], [1.54, 10.87, 19.29], [-0.0, 9.79, 19.28], [-0.01, 8.69, 20.8], [1.54, 11.95, 20.83], [1.55, 10.82, 22.35], [-0.01, 9.79, 22.31], [-0.05, 8.61, 23.72], [1.54, 11.83, 23.88], [1.53, 15.0, 7.25], [-0.0, 14.18, 7.01], [-0.0, 13.05, 8.48], [-4.62, 7.64, 8.52], [1.54, 15.22, 10.09], [-0.0, 14.14, 10.06], [-0.0, 13.05, 11.6], [-4.62, 7.62, 11.61], [1.54, 15.23, 13.14], [0.0, 14.14, 13.14], [0.0, 13.05, 14.68], [-4.61, 7.61, 14.68], [1.54, 15.23, 16.22], [0.0, 14.14, 16.22], [0.0, 13.05, 17.76], [-4.61, 7.61, 17.76], [-4.61, 6.52, 19.3], [0.0, 14.14, 19.29], [0.0, 13.04, 20.82], [-4.61, 7.6, 20.86], [1.55, 15.21, 22.43], [0.01, 14.13, 22.37], [0.01, 12.89, 23.77], [-4.61, 7.57, 23.98], [-1.54, 15.0, 7.25], [3.07, 5.48, 7.01], [3.08, 4.35, 8.48], [4.61, 7.64, 8.52], [-1.54, 15.22, 10.09], [3.07, 5.43, 10.06], [3.08, 4.35, 11.6], [4.61, 7.62, 11.61], [-1.54, 15.23, 13.14], [3.08, 5.44, 13.14], [-3.08, 13.05, 14.68], [4.61, 7.61, 14.68], [4.61, 6.53, 16.22], [3.08, 5.44, 16.22], [-3.08, 13.05, 17.76], [4.61, 7.61, 17.76], [-1.53, 15.23, 19.29], [3.08, 5.44, 19.3], [-3.06, 13.07, 20.86], [4.63, 7.61, 20.83], [-1.52, 15.22, 22.37], [3.1, 5.47, 22.41], [-3.0, 13.08, 24.0], [4.68, 7.71, 23.8], [4.61, 10.65, 7.25], [3.07, 9.83, 7.01], [3.08, 8.7, 8.48], [-1.54, 3.29, 8.52], [4.61, 10.87, 10.09], [3.07, 9.79, 10.06], [3.08, 8.7, 11.6], [-1.54, 3.27, 11.61], [4.61, 10.88, 13.14], [3.08, 9.79, 13.14], [3.08, 8.7, 14.68], [-1.54, 3.26, 14.68], [4.61, 10.88, 16.22], [3.08, 9.79, 16.22], [3.08, 8.7, 17.76], [-1.54, 3.26, 17.76], [-1.54, 2.17, 19.29], [3.08, 9.78, 19.3], [3.09, 8.69, 20.84], [-1.54, 3.27, 20.82], [4.61, 10.87, 22.33], [3.09, 9.78, 22.39], [3.1, 8.73, 24.0], [-1.49, 3.25, 23.85], [-1.18, 5.86, 37.83], [0.97, 5.85, 36.57], [-1.67, 4.12, 35.89], [2.53, 4.11, 35.38], [-0.31, 5.86, 34.43], [2.1, 5.86, 33.4], [-0.74, 4.12, 32.55], [-2.64, 12.82, 32.01], [0.68, 5.86, 31.18], [3.07, 5.85, 30.11], [0.23, 4.08, 29.26], [-1.66, 5.89, 28.7], [1.58, 5.85, 27.97], [-2.11, 4.14, 26.83], [1.39, 4.02, 25.98], [-0.43, 5.76, 25.66], [-1.18, 9.34, 37.83], [0.97, 9.33, 36.57], [-1.67, 7.6, 35.89], [2.53, 7.59, 35.38], [-0.31, 9.34, 34.43], [2.1, 9.34, 33.4], [-0.74, 7.6, 32.55], [3.51, 7.6, 32.01], [0.68, 9.34, 31.18], [3.1, 9.34, 30.11], [0.2, 7.62, 29.26], [-1.68, 9.36, 28.62], [1.63, 9.38, 27.98], [-1.97, 7.6, 26.59], [1.45, 7.62, 26.0], [-0.34, 9.52, 25.77], [-1.18, 12.82, 37.83], [0.97, 12.81, 36.57], [-1.67, 11.08, 35.89], [2.53, 11.07, 35.38], [-0.31, 12.82, 34.43], [2.1, 12.82, 33.4], [-0.74, 11.08, 32.55], [3.51, 11.08, 32.01], [0.68, 12.82, 31.18], [3.12, 12.83, 30.11], [0.22, 11.11, 29.26], [-1.71, 12.79, 28.77], [1.74, 12.87, 27.96], [-2.02, 11.2, 26.64], [1.56, 11.21, 25.97], [-0.31, 13.12, 26.08], [4.97, 7.6, 37.83], [-5.18, 7.59, 36.57], [-1.67, 14.56, 35.89], [-3.62, 5.85, 35.38], [-0.31, 16.3, 34.43], [-4.05, 7.6, 33.4], [-0.74, 14.56, 32.55], [-2.64, 5.85, 32.01], [0.68, 16.3, 31.18], [-3.07, 7.61, 30.09], [0.23, 14.56, 29.25], [4.48, 7.58, 28.73], [-4.42, 7.58, 27.86], [3.84, 5.75, 26.88], [1.56, 14.82, 25.77], [-0.89, 16.16, 25.67], [-1.18, 2.38, 37.83], [0.97, 2.37, 36.57], [4.48, 9.34, 35.89], [-3.62, 9.33, 35.38], [-0.31, 2.38, 34.43], [-4.05, 11.08, 33.4], [5.41, 9.34, 32.55], [-2.64, 9.34, 32.01], [0.68, 2.38, 31.18], [-3.1, 11.05, 30.08], [0.26, 0.62, 29.23], [-1.64, 2.37, 28.72], [-4.45, 10.98, 27.81], [3.89, 9.32, 26.84], [-4.94, 9.14, 25.86], [-0.8, 2.3, 25.51]], "largest_force_eV_per_A": 0.041}, "notes_on_the_results": {"warnings": ["Alone, the slab of SiC has states deep in its gap, as a face that isn't fully reconstructed does. Its bare levels, the dipole and the work may therefore be far from a real surface's."]}, "run_times": ["structure search with the learned potential PET-MAD and D3 (272 atoms): 802 s on 16 vCPUs (AMD EPYC).", "r²SCAN+rVV10 potentials and edges of a bulk crystal in our DFT code (2 atoms): 6 s on 16 vCPUs (Intel Xeon).", "HSE06 band edges of a bulk crystal in our DFT code (2 atoms): 8 s on 16 vCPUs (Intel Xeon).", "r²SCAN+rVV10 relaxation of a slab in our DFT code, 5 runs (80 to 272 atoms): 78 to 744 s each on 16 vCPUs (AMD EPYC).", "r²SCAN+rVV10 single point of a slab in our DFT code, 2 runs (272 atoms): 310 to 429 s each on 60 vCPUs (AMD EPYC).", "r²SCAN+rVV10 single point of a slab in our DFT code, 3 runs (80 to 192 atoms): 123 to 246 s each on 16 vCPUs (AMD EPYC)."]}